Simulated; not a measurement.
{"formula": "Ti2CuBi3", "space_group": "P-4m2", "property": "Bader charges", "method": {"name": "r²SCAN, with Bader's analysis of the density", "program": "our DFT code", "known_error": "In our tests on over 100 crystals, our DFT code's and VASP's mean charges of an element differed by 0.01 e in the median, and by about 0.3 e at most, in perchlorates, where our DFT code's match a calculation with all the electrons."}, "notes": ["Sites are numbered by element in the order of the structure's list, and are given only where an element's atoms differ by 0.05 e or more.", "A Bader charge is not an oxidation state: in a salt it's usually smaller, and in an alloy it also counts how the atoms share the space.", "Our own script averages the atoms' charges, and gives any maximum of the density on a bond between two like atoms of a non-metal or metalloid to those atoms.", "Electrons between the atoms, as in an electride, count as an atom's unless the density has a maximum there.", "The values leave out spin–orbit coupling."], "caution": "The crystal's structure or ground state is in some doubt; see the notes after the results.", "values": {"mean_charges_e": {"Ti": 1.22, "Cu": -0.31, "Bi": -0.71}, "charges_of_unlike_sites_e": {"Bi1": -0.57, "Bi2": -0.78}, "mean_basin_volumes_Å3": {"Ti": 12.4, "Cu": 16.6, "Bi": 29.5}}, "structure": {"cell": {"a": 3.91, "c": 8.504}, "sites": [["Ti", "2g", 0, 0.5, 0.2605], ["Cu", "1a", 0, 0, 0], ["Bi", "1b", 0.5, 0.5, 0], ["Bi", "2g", 0, 0.5, 0.6296]], "relaxed_in": "r²SCAN", "starting_structure": "a guess, made by putting other elements into a known structure and scaling its cell"}, "ground_state": {"method": "r²SCAN", "program": "our DFT code", "energy_above_hull_meV_per_atom": 124, "magnetic_order": "ferromagnetic", "kind_of_order_is_decided_in_this_method": false}, "notes_on_the_results": {"notes": ["The remaining notes are on the crystal's structure and ground state.", "The magnetic order is undecided, since the lowest states are too close to rank with confidence. DFT often gives a metal weak moments that the real one lacks, so this one's may not be real."]}, "run_times": {"this_property": ["Our DFT code, r²SCAN single point with Bader charges (6 atoms, 800 k-points, spin-polarised): 97 s on 4 vCPUs (AMD EPYC)."]}}